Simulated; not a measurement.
{"material": "amorphous Ge₃₀As₁₂Te₃₃.₆Se₂₄.₄", "family": "chalcogenide glasses", "design": {"Ge": 30, "As": 12, "Sb": 0, "Si": 0, "Ga": 0, "chalcogens": {"Te": 58, "Se": 42}}, "nominal_atomic_percent": {"Ge": 30, "As": 12, "Te": 33.64, "Se": 24.36}, "method": "One small cell of this glass, which a learned potential quenched from the melt. r²SCAN-D3 in the DFT code relaxed the atoms without spin, in a cell whose volume the potential had set, and HSE06 was run on the result. A gap lies between a cell's highest filled and lowest empty levels at Γ. The gap without tail states leaves about four orbitals per hundred atoms out of each band. The formation energy is from the elements' crystals, with no correction. The quench is many orders of magnitude faster than any real melt's, and the glass has no hydrogen or pores, so a deposited film may be denser or lighter. This composition may crystallise or unmix when it is really melted. In tests r²SCAN-D3 lowered the potential's resting cells by 20 to 75 meV/atom, so the potential's structures are approximate.", "check_against_measurements": "None of these values has been checked against measurements.", "atoms_in_the_cell": {"As": 10, "Ge": 24, "Se": 20, "Te": 27}, "shows_crystalline_order": false, "formation_energy_ev_per_atom": -0.008, "r2scan_gap_ev": 0.604, "r2scan_gap_without_tail_states_ev": 1.057, "hse06_gap_ev": 0.881, "hse06_gap_without_tail_states_ev": 1.418, "relaxation": {"converged": true, "steps": 18, "energy_change_ev": -2.533, "largest_force_left_ev_per_angstrom": 0.043}, "structure_from_the_learned_potential": {"cubic_cell_side_angstrom": 13.732, "positions_angstrom": {"As": [[12.117, 9.252, 6.743], [3.228, 3.433, 10.697], [6.026, 12.703, 2.806], [12.511, 2.508, 4.543], [11.079, 11.529, 6.508], [8.368, 0.929, 0.662], [1.793, 12.138, 3.964], [13.271, 11.747, 0.656], [6.17, 12.936, 8.372], [10.578, 8.273, 0.216]], "Ge": [[9.167, 1.769, 6.776], [0.385, 4.872, 12.075], [4.895, 13.174, 10.603], [13.537, 8.997, 4.682], [7.197, 7.832, 12.129], [13.089, 8.363, 1.197], [6.624, 2.657, 9.185], [9.462, 6.779, 12.249], [2.587, 10.624, 7.809], [4.075, 8.8, 10.847], [1.861, 11.972, 1.461], [8.019, 5.305, 6.813], [9.969, 4.465, 9.698], [8.765, 8.209, 1.854], [4.868, 12.367, 0.648], [10.163, 0.291, 3.514], [5.12, 6.654, 0.586], [0.984, 6.922, 8.837], [11.315, 3.301, 0.041], [0.918, 5.533, 5.996], [13.391, 1.514, 10.941], [3.321, 5.331, 2.743], [8.787, 7.321, 4.745], [12.498, 13.286, 7.602]], "Se": [[10.139, 6.326, 6.429], [7.906, 3.337, 5.507], [2.854, 7.088, 1.194], [5.543, 4.824, 2.03], [8.696, 1.453, 9.12], [7.234, 5.059, 9.061], [8.725, 13.574, 5.408], [12.509, 0.178, 3.936], [9.021, 9.495, 3.857], [12.636, 10.31, 2.746], [6.575, 8.685, 0.758], [12.684, 5.254, 0.237], [12.934, 3.784, 10.257], [6.677, 6.958, 5.756], [1.212, 6.961, 11.34], [6.482, 1.237, 2.142], [8.919, 6.033, 2.752], [5.478, 6.098, 12.046], [2.273, 3.632, 12.897], [3.545, 10.388, 0.878]], "Te": [[12.986, 1.273, 13.499], [6.603, 12.254, 12.454], [2.921, 0.329, 0.314], [2.87, 11.296, 10.523], [5.09, 1.419, 7.468], [5.188, 11.063, 6.899], [1.303, 13.113, 7.018], [9.152, 4.067, 12.329], [1.366, 2.833, 5.178], [13.23, 6.533, 3.922], [5.496, 2.285, 11.54], [2.359, 9.667, 4.732], [3.364, 6.239, 5.185], [3.527, 7.794, 8.383], [2.064, 1.185, 9.937], [11.797, 2.206, 7.103], [6.643, 9.385, 10.106], [10.715, 7.049, 10.04], [0.131, 9.812, 12.778], [9.833, 10.257, 12.557], [9.822, 2.648, 2.234], [11.947, 13.154, 10.136], [9.735, 11.273, 8.701], [9.478, 12.442, 1.563], [4.019, 13.473, 4.331], [13.671, 9.516, 8.796], [1.816, 3.237, 2.448]]}}, "structure_relaxed_by_dft": {"cubic_cell_side_angstrom": 13.732, "positions_angstrom": {"As": [[12.152, 9.295, 6.587], [3.266, 3.615, 10.608], [6.192, 12.402, 2.829], [12.481, 2.625, 4.523], [10.973, 11.505, 6.335], [8.282, 0.624, 0.478], [1.869, 12.118, 3.701], [13.326, 12.314, 0.428], [6.476, 12.817, 8.182], [10.606, 8.379, 0.289]], "Ge": [[9.157, 1.917, 6.655], [0.23, 4.936, 12.246], [5.154, 12.991, 10.399], [13.648, 8.993, 4.572], [7.229, 7.99, 12.301], [13.279, 8.575, 0.93], [6.41, 2.597, 8.877], [9.41, 6.807, 12.472], [2.621, 10.494, 7.893], [3.924, 8.9, 11.152], [1.972, 12.056, 1.19], [7.763, 5.427, 6.953], [10.312, 4.549, 9.95], [8.901, 8.22, 2.011], [4.989, 12.152, 0.67], [10.276, 0.399, 3.251], [5.159, 6.506, 0.885], [0.648, 7.014, 9.162], [11.304, 2.805, 13.375], [0.643, 5.658, 6.151], [13.567, 1.314, 10.547], [3.403, 5.252, 3.158], [8.748, 7.375, 4.933], [12.446, 13.2, 7.495]], "Se": [[9.909, 6.552, 6.85], [7.904, 3.543, 5.502], [2.936, 6.963, 1.556], [5.663, 4.813, 2.445], [8.602, 1.628, 8.969], [6.581, 4.99, 8.964], [8.837, 0.078, 5.202], [12.604, 0.327, 3.841], [8.993, 9.544, 4.01], [12.759, 10.251, 2.722], [6.646, 8.582, 0.967], [12.601, 4.779, 0.424], [12.867, 3.771, 10.41], [6.54, 7.037, 5.719], [0.794, 7.152, 11.708], [6.595, 0.944, 2.148], [9.134, 6.079, 2.951], [5.488, 6.101, 12.357], [2.27, 3.739, 12.794], [3.513, 10.278, 0.581]], "Te": [[0.169, 0.981, 13.165], [6.811, 12.315, 12.474], [3.322, 0.364, 0.21], [2.969, 11.516, 10.582], [5.082, 1.213, 7.12], [5.504, 10.681, 7.249], [1.187, 13.158, 7.009], [9.016, 4.191, 12.338], [1.231, 3.039, 5.411], [13.386, 6.516, 3.8], [5.302, 2.022, 11.249], [2.466, 9.698, 4.565], [3.277, 6.028, 5.643], [3.251, 7.775, 8.761], [2.063, 1.59, 9.175], [11.732, 2.294, 7.056], [6.453, 9.287, 10.162], [10.641, 7.2, 10.279], [13.471, 10.272, 12.565], [9.438, 10.159, 12.586], [9.806, 2.676, 2.029], [11.704, 13.205, 10.016], [9.66, 11.143, 8.491], [9.621, 12.27, 1.471], [4.112, 13.31, 4.22], [13.537, 9.622, 8.751], [2.052, 3.035, 2.772]]}}, "run_times": ["a learned potential's quench at 0.5 K/ps in LAMMPS, 4 melts to a run, 4 runs (399 to 401 atoms): 5,335 to 5,434 s each on 4 vCPUs (AMD EPYC).", "a learned potential's quench of 6 small cells in LAMMPS (81 atoms): 188 s on 4 vCPUs (AMD EPYC).", "r²SCAN-D3 relaxation, 6 runs (80 to 83 atoms): 173 to 700 s each on 16 vCPUs (Intel Xeon).", "r²SCAN-D3 single point, 6 runs (80 to 83 atoms): 11 to 54 s each on 16 vCPUs (AMD EPYC, Intel Xeon).", "HSE06 single point, 6 runs (80 to 83 atoms): 45 to 98 s each on 16 vCPUs (Intel Xeon)."]}